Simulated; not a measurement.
{"formula": "Fr4HfS4", "space_group": "I-42m", "property": "effective masses", "method": {"name": "r²SCAN+rVV10 without spin–orbit coupling or phonons, as the bare bands' conductivity masses, averaged over each edge's carriers at 300 K", "program": "The DFT code and BoltzTraP2 26.3.1", "known_error": "In our tests against HSE06 with spin–orbit coupling, r²SCAN's mean masses were 8% off for the electrons of 12 semiconductors and 13% off for the holes of nine, which were mostly too light."}, "notes": ["A carrier's mass is the harmonic mean over directions.", "The distance to the next band is the least at one k-point, among the states within 0.1 eV of the edge.", "Spin–orbit coupling on its heavy atoms can change the masses markedly.", "Coordinates of k are in the reciprocal axes of the conventional cell.", "The remaining notes are on the crystal's structure and ground state.", "Nearly all the compounds of Fr from which the hull is built are copies of like elements' compounds, so a missing competing phase is likelier than usual.", "The gap in r²SCAN+rVV10 is typically 20 to 30% too narrow, by our tests."], "caution": "Some of these results are doubtful; see the notes after them.", "structure": {"cell": {"a": 7.125, "c": 14.079}, "sites": [["Fr", "8i", 0.194, 0.194, 0.3536], ["Hf", "2a", 0, 0, 0], ["S", "8i", 0.1926, 0.1926, 0.0995]], "relaxed_in": "r²SCAN+rVV10", "starting_structure": "a guess, made by putting other elements into another crystal's structure, with its cell estimated from like compounds, by learned potentials and a fit to DFT's volumes"}, "values": {"electron_mass_mₑ": 0.39, "electron_masses_by_direction_mₑ": {"in the ab plane": 0.38, "along c": 0.41}, "electron_density_of_states_mass_mₑ": 0.38, "effective_density_of_conduction_states_at_300_K_per_cm3": 5.8e+18, "conduction_bottom_at": "Γ", "distance_to_the_next_conduction_band_eV": 0.87, "hole_mass_mₑ": 2.5, "hole_masses_by_direction_mₑ": {"in the ab plane": 3.1, "along c": 1.8}, "hole_density_of_states_mass_mₑ": 4.5, "effective_density_of_valence_states_at_300_K_per_cm3": 2.4e+20, "valence_top_at": "Γ", "distance_to_the_next_valence_band_eV": 0.0}, "ground_state": {"method": "r²SCAN+rVV10", "program": "dft", "energy_above_hull_meV_per_atom": 8, "magnetic_order": "none"}, "notes_on_the_results": {"notes": ["With spin–orbit coupling the valence top is at a point near k = (0.02, 0.02, 1), so the holes' masses may differ from these."]}, "run_times": {"this_property": ["r²SCAN+rVV10 single point with band energies, 2 runs (9 atoms, 32 k-points): 72 s (bands at 20 k-points) and 76 s (bands at 21 k-points) on 4 vCPUs (Intel Xeon).", "r²SCAN+rVV10 single point with band energies, 4 runs (9 atoms, 32 k-points): from 35 s (bands at 117 k-points) to 93 s (bands at 320 k-points) on 16 vCPUs (Intel Xeon), summing to 4.4 min.", "BoltzTraP2, band interpolation and Boltzmann transport (9 atoms, 4 bands, 235 irreducible k-points): 7 s on 4 vCPUs (AMD EPYC).", "Together these used 81 vCPU-minutes."]}}